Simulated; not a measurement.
{"material": "P6₃/mmc NiAs(10-10) on Fm-3m LiCl(100)", "family": "metals on semiconductors and insulators", "design": {"substrate": "LiCl", "film": "NiAs", "fit": 1}, "method": "One abrupt interface between two stoichiometric slabs in vacuum, at 0 K, with the film strained to the substrate. Indices are on the axes of each space group's standard setting. Each crystal was relaxed beforehand in r²SCAN+rVV10 in VASP. The learned potential PET-MAD ranked its faces and endings, and with D3 chose the arrangement, and but for magnetic metals and some other magnets set the film's thinning and inner displacements and each slab's far face, which DFT holds as they are. r²SCAN+rVV10 in our DFT code (PAW, 480 eV, dipole correction) relaxed up to 6 Å on each side of the interface, and the same atoms of each slab alone, for up to three pairs of endings. The values are those of the pair with the highest work of separation less the cost of its two cuts, which is the potential's less what the bare slabs gain in DFT. Band edges are those of the unstrained bulk crystals in HSE06, plus any spin–orbit shift from r²SCAN in VASP, lined up by the atoms' potentials in each slab's middle, and followed to the interface along any field there.", "check_against_measurements": {"summary": "The barriers were compared with published measurements on 249 pairs, whatever face was measured and with a pair's two barriers related by its measured gap, and were 0.45 eV off for electrons and 0.53 for holes (root mean square), with the largest misses on wide gaps. Their differences between two substrates under one metal beat predicting none, though for electrons only narrowly without the gaps of over 5 eV, but those between two metals on one substrate didn't: they were 0.44 eV off against 0.38, though 70% of those measured at 0.2 eV or more had the right sign. The works were compared with those of 62 pairs, mostly from liquid drops on ceramics or glass and then raised by 28% (the median by which the solid metals' calculated surface energies exceed their liquids' measured surface tensions), and were 0.76 J/m² too high on average, most of all on nitrides, SiC and diamond, and their differences were worse than predicting none (1.04 against 0.54 J/m²). The dipole is unchecked. Where two metals' barriers were calculated to differ by 0.65 eV or more, the measured difference was typically a third of that, so a ranking of metals is the calculation's, and may not hold in real contacts. The 25 electron barriers that were calculated at 0.6 eV or less, with 1.5 eV or more for holes, were 0.5 eV too low on average. About a fifth of the library was added after this comparison: most of its magnets, ordered alloys and semimetals, every crystal of over 24 atoms, and those with Pr, Nd or a noble gas. Eleven electron barriers with those metals, seven of them Cr's, were then 0.77 eV off, or 0.43 without Cr on BN, which was 2.2 eV too low. Three more were stopped unfinished.", "properties": {"electron barrier": {"bar": "missed, with an error in a change of substrate of 0.63 eV, against a bar of 0.40 and 1.31 for predicting no change", "least_change_taken_as_resolved": "0.65 eV"}, "hole barrier": {"bar": "missed, with an error in a change of substrate of 0.80 eV, against a bar of 0.40 and 1.71 for predicting no change", "least_change_taken_as_resolved": "0.8 eV"}}, "failed": {"a barrier's change between two metals on one substrate": "an error of 0.44 eV, against a bar of 0.40 and 0.38 for predicting no change", "work of separation": "an error in a change of 1.04 J/m², against a bar of 0.45 and 0.54 for predicting no change"}}, "known_limit": "Against measurements of liquid metals on crystals with a gap, this method's works of separation did worse than predicting no change. They are those of ideal, clean faces, and can be many times the measured ones, above all on diamond, SiC and nitrides. Our DFT code often warns that a k-mesh, which is shifted off Γ, lacks the crystal's symmetry. For 107 bulk crystals with that warning, the HSE06 gaps were within 0.1 eV of VASP's. Its effect on the slabs is untested.", "warnings": ["Nothing tests how far the two crystals would react in time, or whether this interface could be grown. Other faces, endings or oxygen contents can give very different values."], "substrate": {"formula": "LiCl", "space_group": "Fm-3m", "lattice_lengths_A": [5.083, 5.083, 5.083], "face": "(100)", "cells_in_the_ending": 1, "outer_planes_before_relaxing": "LiCl, LiCl at 2.5 Å", "on_the_relaxed_bare_face": "each element's outermost atom lies at a depth of 0.0 Å for Cl and 0.2 Å for Li", "hse06_gap_eV": 7.89, "r2scan_rvv10_gap_without_spin_orbit_coupling_eV": 7.33, "spin_orbit_coupling_included": false, "bare_ionisation_energy_eV": 7.84, "bare_electron_affinity_eV": -0.05}, "film": {"formula": "NiAs", "space_group": "P6_3/mmc", "lattice_lengths_A": [3.593, 3.593, 4.999], "face": "(10-10)", "cells_in_the_ending": 1, "outer_planes_before_relaxing": "As, Ni₂ at 1.0 Å, As at 2.1 Å", "on_the_relaxed_bare_face": "each element's outermost atom lies at a depth of 0.0 Å for As and 1.1 Å for Ni", "note": "The lattice lengths are the unstrained crystal's, and the bare levels the strained film's.", "bare_work_function_eV": 5.03}, "fit": "3 cells of NiAs(10-10) on 4 of LiCl(100), with [1-210] along [011], in 51.7 Å² and 112 atoms; the film is strained by +0.0% and −4.2% in the plane and +2.1% along its normal", "values": {"electron_barrier_eV": 4.98, "hole_barrier_eV": 2.91, "work_of_separation_J_per_m2": 0.28, "shortest_distance_across_A": 3.04, "interface_dipole_eV": 0.1}, "standard_errors": {}, "definitions": {"electron_barrier_eV": "The substrate's conduction edge less the Fermi level.", "hole_barrier_eV": "The Fermi level less the substrate's valence edge.", "work_of_separation_J_per_m2": "The energy to part the interface into two relaxed slabs, with the film still strained.", "shortest_distance_across_A": "The shortest distance between an atom of the substrate and one of the film.", "interface_dipole_eV": "How far joining raises the film's levels against the substrate's, from where a common vacuum level puts them."}, "search": ["the learned potential PET-MAD, with D3's dispersion, relaxed 32 placings, and has a work of separation of 0.34 J/m² for this one", "LiCl ends, before relaxing and in one cell of its face, in LiCl, LiCl at 2.5 Å", "NiAs ends, before relaxing and in one cell of its face, in As, Ni₂ at 1.0 Å, As at 2.1 Å"], "other_endings": [], "bonding": "shortest distance across 3.04 Å (As–Li, the film's atom first); contacts within 1.17 times their covalent radii and 0.7 Å of both atoms' shortest: none", "structure": {"cell_A": [[3.594, 0.0, 0.0], [0.0, 14.376, 0.0], [0.0, 0.0, 46.08]], "symbols": "Li Cl Li Cl Li Cl Li Cl Li Cl Li Cl Li Cl Li Cl Li Cl Li Cl Li Cl Li Cl Li Cl Li Cl Li Cl Li Cl Li Cl Li Cl Li Cl Li Cl Li Cl Li Cl Li Cl Li Cl Li Cl Li Cl Li Cl Li Cl Li Cl Li Cl Li Cl Li Cl As Ni Ni As As Ni Ni As As Ni Ni As As Ni Ni As As Ni Ni As As Ni Ni As As Ni Ni As As Ni Ni As As Ni Ni As As Ni Ni As As Ni Ni As As Ni Ni As", "substrate_atoms": 64, "positions_from_the_learned_potential_A": [[1.8, 1.8, 7.17], [0.0, 14.37, 7.0], [0.01, 0.01, 9.54], [1.8, 1.79, 9.6], [1.8, 1.8, 12.12], [0.0, 0.0, 12.12], [0.0, 0.0, 14.66], [1.8, 1.8, 14.66], [1.8, 1.8, 17.2], [0.0, 0.0, 17.2], [0.0, 0.0, 19.75], [1.8, 1.8, 19.75], [1.79, 1.8, 22.35], [0.0, 0.01, 22.29], [3.58, 14.37, 24.74], [1.8, 1.77, 24.94], [1.8, 5.39, 7.17], [0.0, 3.59, 7.0], [0.01, 3.6, 9.54], [1.8, 5.39, 9.6], [1.8, 5.39, 12.12], [-0.0, 3.59, 12.12], [-0.0, 3.59, 14.66], [1.8, 5.39, 14.66], [1.8, 5.39, 17.2], [-0.0, 3.59, 17.2], [-0.0, 3.59, 19.75], [1.8, 5.39, 19.75], [1.79, 5.38, 22.32], [3.59, 3.58, 22.31], [0.01, 3.58, 24.76], [1.8, 5.42, 24.86], [1.8, 8.99, 7.17], [0.0, 7.19, 7.0], [0.01, 7.19, 9.54], [1.8, 8.98, 9.6], [1.8, 8.98, 12.12], [-0.0, 7.19, 12.12], [-0.0, 7.19, 14.66], [1.8, 8.98, 14.66], [1.8, 8.98, 17.2], [-0.0, 7.19, 17.2], [-0.0, 7.19, 19.75], [1.8, 8.98, 19.75], [1.79, 8.98, 22.27], [3.59, 7.17, 22.25], [3.59, 7.17, 24.66], [1.79, 8.98, 24.77], [1.8, 12.58, 7.17], [0.0, 10.78, 7.0], [0.01, 10.79, 9.54], [1.8, 12.58, 9.6], [1.8, 12.58, 12.12], [-0.0, 10.78, 12.12], [-0.0, 10.78, 14.66], [1.8, 12.58, 14.66], [1.8, 12.58, 17.2], [-0.0, 10.78, 17.2], [-0.0, 10.78, 19.75], [1.8, 12.58, 19.75], [1.77, 12.58, 22.31], [3.59, 10.79, 22.24], [3.59, 10.77, 24.65], [1.79, 12.53, 24.83], [1.76, 11.15, 39.08], [3.55, 12.33, 38.02], [3.55, 9.98, 38.02], [1.75, 8.76, 37.16], [3.55, 11.16, 36.0], [1.76, 12.36, 34.98], [1.76, 9.95, 34.98], [3.55, 8.76, 33.93], [1.76, 11.16, 32.9], [3.55, 12.35, 31.85], [3.55, 9.96, 31.84], [1.76, 8.76, 30.84], [3.55, 11.16, 29.67], [1.75, 12.38, 28.81], [1.76, 9.93, 28.81], [3.55, 8.75, 27.76], [1.76, 6.36, 39.08], [3.55, 7.54, 38.02], [3.55, 5.19, 38.02], [1.75, 3.97, 37.16], [3.55, 6.36, 36.0], [1.76, 7.57, 34.98], [1.76, 5.16, 34.98], [3.55, 3.97, 33.93], [1.76, 6.36, 32.9], [3.55, 7.56, 31.85], [3.56, 5.17, 31.84], [1.76, 3.97, 30.84], [3.55, 6.35, 29.67], [1.75, 7.58, 28.82], [1.76, 5.14, 28.8], [3.55, 3.94, 27.74], [1.76, 1.57, 39.08], [3.55, 2.74, 38.02], [3.55, 0.39, 38.02], [1.75, 13.55, 37.16], [3.55, 1.57, 36.0], [1.76, 2.77, 34.98], [1.76, 0.37, 34.98], [3.55, 13.55, 33.93], [1.76, 1.57, 32.9], [3.55, 2.77, 31.85], [3.55, 0.38, 31.85], [1.76, 13.55, 30.84], [3.56, 1.57, 29.68], [1.76, 2.79, 28.82], [1.76, 0.35, 28.82], [3.55, 13.59, 27.74]], "relaxed_positions_A": [[1.8, 1.8, 7.17], [0.0, 14.37, 7.0], [0.01, 0.01, 9.54], [1.8, 1.79, 9.6], [1.8, 1.8, 12.12], [0.0, 0.0, 12.12], [0.0, 0.0, 14.66], [1.8, 1.8, 14.66], [1.8, 1.8, 17.2], [0.0, 0.0, 17.2], [0.0, 0.0, 19.75], [1.8, 1.8, 19.75], [1.79, 1.79, 22.35], [-0.0, 0.0, 22.29], [3.58, 14.37, 24.74], [1.79, 1.78, 24.91], [1.8, 5.39, 7.17], [0.0, 3.59, 7.0], [0.01, 3.6, 9.54], [1.8, 5.39, 9.6], [1.8, 5.39, 12.12], [0.0, 3.59, 12.12], [0.0, 3.59, 14.66], [1.8, 5.39, 14.66], [1.8, 5.39, 17.2], [0.0, 3.59, 17.2], [0.0, 3.59, 19.75], [1.8, 5.39, 19.75], [1.79, 5.38, 22.32], [3.59, 3.58, 22.3], [0.0, 3.58, 24.75], [1.79, 5.42, 24.86], [1.8, 8.99, 7.17], [0.0, 7.19, 7.0], [0.01, 7.19, 9.54], [1.8, 8.98, 9.6], [1.8, 8.98, 12.12], [0.0, 7.19, 12.12], [0.0, 7.19, 14.66], [1.8, 8.98, 14.66], [1.8, 8.98, 17.2], [0.0, 7.19, 17.2], [0.0, 7.19, 19.75], [1.8, 8.98, 19.75], [1.79, 8.98, 22.27], [3.59, 7.17, 22.25], [3.59, 7.18, 24.68], [1.79, 8.99, 24.76], [1.8, 12.58, 7.17], [0.0, 10.78, 7.0], [0.01, 10.79, 9.54], [1.8, 12.58, 9.6], [1.8, 12.58, 12.12], [0.0, 10.78, 12.12], [0.0, 10.78, 14.66], [1.8, 12.58, 14.66], [1.8, 12.58, 17.2], [0.0, 10.78, 17.2], [0.0, 10.78, 19.75], [1.8, 12.58, 19.75], [1.78, 12.58, 22.31], [3.59, 10.78, 22.24], [3.59, 10.77, 24.66], [1.79, 12.54, 24.82], [1.76, 11.15, 39.11], [3.56, 12.33, 38.05], [3.55, 9.98, 38.05], [1.76, 8.76, 37.18], [3.56, 11.15, 36.02], [1.76, 12.36, 35.01], [1.76, 9.95, 35.01], [3.56, 8.76, 33.96], [1.76, 11.16, 32.92], [3.56, 12.35, 31.87], [3.56, 9.96, 31.87], [1.76, 8.76, 30.86], [3.56, 11.15, 29.68], [1.76, 12.38, 28.82], [1.76, 9.93, 28.82], [3.56, 8.75, 27.77], [1.76, 6.36, 39.11], [3.56, 7.54, 38.05], [3.55, 5.19, 38.05], [1.76, 3.97, 37.18], [3.56, 6.36, 36.02], [1.76, 7.56, 35.01], [1.76, 5.16, 35.01], [3.56, 3.97, 33.96], [1.76, 6.36, 32.92], [3.56, 7.56, 31.88], [3.56, 5.17, 31.87], [1.76, 3.97, 30.86], [3.56, 6.36, 29.68], [1.76, 7.58, 28.83], [1.76, 5.14, 28.81], [3.56, 3.95, 27.77], [1.76, 1.57, 39.11], [3.56, 2.74, 38.05], [3.55, 0.39, 38.05], [1.76, 13.55, 37.18], [3.56, 1.57, 36.02], [1.76, 2.77, 35.01], [1.76, 0.37, 35.01], [3.56, 13.55, 33.96], [1.76, 1.57, 32.92], [3.56, 2.77, 31.87], [3.56, 0.38, 31.87], [1.76, 13.55, 30.86], [3.56, 1.57, 29.68], [1.76, 2.79, 28.82], [1.76, 0.35, 28.82], [3.56, 13.57, 27.77]], "largest_force_eV_per_A": 0.029}, "run_times": ["structure search with the learned potential PET-MAD and D3 (112 atoms): 92 s on 16 vCPUs (AMD EPYC).", "r²SCAN+rVV10 potentials and edges of a bulk crystal in our DFT code (2 atoms): 7 s on 16 vCPUs (AMD EPYC).", "HSE06 band edges of a bulk crystal in our DFT code (2 atoms): 4 s on 16 vCPUs (AMD EPYC).", "r²SCAN+rVV10 relaxation of a slab in our DFT code, 3 runs (48 to 112 atoms): 42 to 246 s each on 16 vCPUs (Intel Xeon).", "r²SCAN+rVV10 single point of a slab in our DFT code, 3 runs (48 to 112 atoms): 37 to 178 s each on 16 vCPUs (Intel Xeon)."]}